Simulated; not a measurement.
{"formula": "Sc5Sb4Te", "space_group": "I4/m", "property": "phonon spectrum", "method": {"name": "harmonic phonons by finite displacements in r²SCAN+rVV10", "program": "Our DFT code for the forces and phonopy 4.13 for the interpolation, with our own scripts for the force constants and sums", "known_error": "In our tests on crystals that r²SCAN makes metals without moments, the entropy at 298 K was typically 2% from the measured one and at worst 13% too low (13 crystals), the highest optical frequency at Γ, without any longitudinal shift, typically 4% and at worst 14% (14), and the zone's boundary wasn't tested."}, "notes": ["The force constants are from frozen waves at 4 distinct wavevectors, on a superlattice that is at least 11 Å across.", "The electrons are smeared by 0.15 eV, which weakens any anomaly that comes from the Fermi surface.", "The sums over the modes are given whether or not the crystal survives to each temperature, and leave out anharmonicity, thermal expansion and the electrons' part.", "The k-points can move a metal's low modes far: in our tests a denser mesh raised one by half in one metal, and made a large imaginary one real in another.", "An instability that the Fermi surface causes between the calculated wavevectors could be missed, as could a weak one to a uniform strain.", "The Debye temperature is that of a Debye spectrum with the same mean frequency, and can lie far from the usual one, which rests on the sound waves.", "The dispersion's lines are in the reciprocal axes of the conventional cell, and run from Γ up to the wave that doubles the primitive cell. A point with * is interpolated, which is least sure for the lowest branches, and can make a real mode imaginary.", "Wavevectors q are in the reciprocal axes of the conventional cell. After ≡ comes the shortest equivalent one.", "The values leave out spin–orbit coupling."], "structure": {"cell": {"a": 9.265, "c": 5.855}, "sites": [["Sc", "2a", 0, 0, 0], ["Sc", "8h", 0.194, 0.3985, 0], ["Sb", "8h", 0.1018, 0.7014, 0], ["Te", "2b", 0, 0, 0.5]], "relaxed_in": "r²SCAN+rVV10", "starting_structure": "a guess, made by putting other elements into another crystal's structure, and relaxing or resizing it with learned potentials"}, "values": {"has_imaginary_modes": false, "highest_frequency_cm-1": 239, "optical_frequencies_at_gamma_cm-1": [72, 72, 74, 74, 98, 98, 99, 99, 123, 123, 128, 129, 189, 189, 192, 198, 204, 210, 210, 214, 215, 215, 215, 216, 221, 221, 221], "frequencies_at_zone_boundary_cm-1": {"q = (1/2, 1/2, 0)": [50, 51, 71, 71, 72, 74, 75, 77, 77, 95, 97, 115, 118, 126, 131, 184, 185, 186, 193, 205, 209, 213, 214, 214, 216, 216, 216, 216, 218, 219], "q = (0, 0, 1) ≡ (1, 0, 0)": [61, 62, 64, 64, 70, 70, 77, 83, 84, 84, 84, 129, 129, 135, 136, 183, 183, 186, 188, 205, 211, 211, 213, 214, 215, 216, 216, 218, 218, 218], "q = (1/2, 0, 1/2)": [67, 68, 79, 80, 98, 99, 113, 115, 123, 124, 133, 136, 136, 136, 148, 173, 173, 178, 178, 181, 183, 204, 205, 206, 213, 219, 220, 220, 221, 239]}, "dispersion_cm-1": {"(ζ, 0, 0)": {"ζ = 0": [0, 0, 0, 72, 73, 74, 74, 98, 98, 99, 99, 123, 123, 128, 129, 189, 189, 192, 198, 204, 210, 210, 214, 215, 215, 215, 216, 221, 221, 221], "ζ = 1/2*": [38, 45, 65, 68, 69, 74, 77, 80, 85, 91, 112, 112, 118, 123, 141, 169, 189, 197, 202, 205, 208, 210, 212, 215, 215, 215, 216, 217, 218, 220], "ζ = 1": [61, 62, 64, 64, 70, 70, 77, 83, 84, 84, 84, 129, 129, 135, 136, 183, 183, 186, 188, 205, 211, 211, 213, 214, 215, 216, 216, 218, 218, 218]}, "(ζ, ζ, 0)": {"ζ = 0": [0, 0, 0, 72, 73, 74, 74, 98, 98, 99, 99, 123, 123, 128, 129, 189, 189, 192, 198, 204, 210, 210, 214, 215, 215, 215, 216, 221, 221, 221], "ζ = 1/4*": [28, 38, 63, 65, 72, 75, 77, 77, 84, 94, 103, 112, 128, 133, 135, 176, 182, 195, 204, 205, 210, 210, 213, 215, 215, 215, 216, 217, 218, 220], "ζ = 1/2": [50, 51, 71, 71, 72, 74, 75, 77, 77, 95, 97, 115, 118, 126, 131, 184, 185, 186, 193, 205, 209, 213, 214, 214, 216, 216, 216, 216, 218, 219]}, "(0, 0, ζ)": {"ζ = 0": [0, 0, 0, 72, 73, 74, 74, 98, 98, 99, 99, 123, 123, 128, 129, 189, 189, 192, 198, 204, 210, 210, 214, 215, 215, 215, 216, 221, 221, 221], "ζ = 1/2*": [50, 50, 93, 93, 94, 94, 122, 122, 124, 126, 132, 138, 138, 138, 139, 174, 174, 174, 174, 183, 195, 195, 199, 203, 215, 215, 229, 229, 229, 229], "ζ = 1": [61, 62, 64, 64, 70, 70, 77, 83, 84, 84, 84, 129, 129, 135, 136, 183, 183, 186, 188, 205, 211, 211, 213, 214, 215, 216, 216, 218, 218, 218]}}, "density_of_states": {"bin_width_cm-1": 20, "percent_of_modes": [0, 1, 3, 11, 11, 11, 12, 1, 5, 13, 23, 8]}, "mean_frequency_cm-1": 151, "mean_frequency_by_element_cm-1": {"Sc": 182, "Sb": 123, "Te": 111}, "debye_temperature_of_the_mean_frequency_K": 291, "widest_gap_cm-1": 21, "branch_groups": [{"branches": 15, "range_cm-1": [0, 148], "kinetic_energy_percent": {"Sb": 64, "Sc": 19, "Te": 18}}, {"branches": 15, "range_cm-1": [169, 239], "kinetic_energy_percent": {"Sc": 81, "Sb": 16}}], "zero_point_energy_meV_per_atom": 28.2, "vibrational_free_energy_meV_per_atom": {"50 K": 28, "100 K": 23, "200 K": 3, "298 K": -29, "600 K": -170, "1000 K": -416}, "vibrational_entropy_J_per_K_mol_atoms": {"50 K": 3.9, "100 K": 12.5, "200 K": 26.4, "298 K": 35.6, "600 K": 52.6, "1000 K": 65.2}, "isochoric_heat_capacity_J_per_K_mol_atoms": {"50 K": 8.0, "100 K": 16.9, "200 K": 22.4, "298 K": 23.7, "600 K": 24.6, "1000 K": 24.8}, "isochoric_specific_heat_at_298_K_J_per_g_K": 0.283, "mean_on_site_force_constant_N_per_m": {"Sc": 94, "Sb": 126, "Te": 104}, "rms_displacement_along_one_axis_at_298_K_Å": {"Sc": 0.094, "Sb": 0.084, "Te": 0.086}, "rms_displacement_along_one_axis_at_0_K_Å": {"Sc": 0.049, "Sb": 0.037, "Te": 0.037}, "rms_displacement_by_axis_at_298_K_Å": {"Sc": {"c": 0.093, "perpendicular to c": 0.095}, "Sb": {"c": 0.083, "perpendicular to c": 0.084}, "Te": {"c": 0.083, "perpendicular to c": 0.087}}}, "ground_state": {"method": "r²SCAN+rVV10", "program": "our DFT code", "energy_above_hull_meV_per_atom": 2, "magnetic_order": "none"}, "notes_on_the_results": {"notes": ["The zone's boundary is listed only where a wave doubles the cell. The softest mode there has 43% of its kinetic energy on Sb, 31% on Te and 26% on Sc, and moves the atoms mostly along c.", "The remaining notes are on the crystal's structure and ground state.", "An estimate puts this formula's other structure higher. It rests on a stored DFT result in VASP's r²SCAN, shifted by a fit to the scale of our DFT code's r²SCAN+rVV10. Only the shift depends on a structure that a learned potential relaxed."]}, "run_times": {"this_property": ["Our DFT code, r²SCAN+rVV10 single point, 46 runs: from 9 s (10 atoms, 360 k-points) to 1.8 min (20 atoms, 180 k-points) on 16 vCPUs (AMD EPYC), summing to 48 min.", "phonopy, phonon spectrum and thermal properties from given force constants (10 atoms): 3 s on 4 vCPUs (AMD EPYC).", "phonopy, phonon density of states from given force constants (10 atoms): 2 s on 4 vCPUs (AMD EPYC).", "phonopy, phonon dispersion from given force constants (10 atoms): 2 s on 4 vCPUs (AMD EPYC).", "Together these used 13 vCPU-hours."]}}